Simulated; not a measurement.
{"series": "Thermal ALD from Ni(PF3)4 and Al(CH3)3 and then H2", "what_changes": "the film or its face", "about": "These values are gathered from the members' own records, and the series may have further members that aren't given here. A pair of members is compared in the methods that have both. The methods disagree on it if two put it in opposite orders, each by more than any stated margin, and it's otherwise too close to tell if one is within that margin. Signs are counted likewise. A percentage is null where the mean size is within the margin. Agreement between methods doesn't show that they're right.", "quantities": [{"quantity": "the width of the film's window of self-limited growth up to 400 °C, in K (25 for each temperature in it)", "methods_and_checks": ["Our own mean-field simulations of thermal ALD on one face of the film, every 25 °C from 50 to 650 °C, with rate constants from plane-wave DFT: rev-vdW-DF2's structures and vibrations, and each functional's single points. Doses are 10 Pa of the precursor for 2 s and 100 Pa of each co-reactant for 10 s. optB88-vdW is close kin to rev-vdW-DF2, and RPBE has no dispersion, which can give a molecule a false barrier to landing. The model has only the film's own surface and buries free carbon only where a quantity says so, so it can miss the decomposition that ends a real window. It assumes that by-products never return, so that an uphill cycle can run, that a dose of Si or B limits itself, and that just one layer of a compound film can react in a cycle, and mixes freely. It also assumes that H and a co-reactant's own species don't crowd the precursor's, though in DFT's layers they do. Many windows rest on that, so a note gives rev-vdW-DF2's value with shared crowding where it differs. Each cycle has its own list of steps, whose choice can change a carbon-bearing precursor's growth hundreds of times, and decide whether there is any. A full layer can jam, since a step's products need their whole size in it, which can give a false lack of growth. Growth can be very sensitive to those sizes: making one residue 7% smaller cut one cycle's a hundredfold, and giving fragments that differ only in H their own sizes, in place of one, moved some onsets by over 200 K, in several functionals alike. Growth counts as the film's where it's near its composition, the precursor doesn't go on depositing with its residues, and no one foreign solid stays favoured, with over one atom a nm² of its foreign elements on the face, through all the doses (in unlimited growth, the precursor's) of the last cycle, or of most of the last ones where they swing. One usually is after some dose, so a real film may be impure. Growth doesn't count as self-limited where a longer dose of the precursor, or of a co-reactant with Al or Zn, was found to raise the deposit steeply, to several layers. All four functionals put every checked deposition from a halide, a carbonyl or RuO4 too far uphill, by about half of its enthalpy's mean size, so a lack of growth, or etching, may be false even where they agree. This model missed our pass mark against published processes (70% of each outcome right, and temperatures within 50 K, better than guessing their median and 75% in order). So did an earlier version, whose cases guided its changes. It ran at its own doses, on flat faces, and is fitted to no case, but wasn't built blind to any. Growth counted, self-limited or not, at any temperature that the paper tried, unless one foreign solid stayed favoured. The figures are rev-vdW-DF2's. Its new cases are too few for a pass. Of 6 processes that grew the metal, it grew it in 3, but all of those are just old cases with one more dose. In 6 that grew an oxide or a nitride, it grew no metal, but nothing else either. For 7 precursors, its temperatures of decomposition were a mean 219 K from the published ones (42% of the absolute temperature; +162 K with its sign), or 120 K (23%; +40 K) if their carbon can become graphite, against 85 K for guessing their median. Many of the published ones are only upper bounds, and one is disputed. On the old cases, which are no test of the changes, it grew the metal in 19 of the 24 that did (RPBE in 4, and rev-vdW-DF2 in 2 if every adsorbate crowds every other), and wrongly in 3 of the 11 that didn't. It was off by 78 K (16%; +58 K) in 18 lowest reported temperatures of growth, against 47 K for guessing, and by 267 K (50%; +255 K) in 8 of decomposition, or 126 K (24%; +37 K) with graphite, against 86 K. Temperatures outside 50 to 650 °C count as those ends, and without graphite 9 of the 15 precursors didn't decompose below 650 °C. Most of the processes that grew the metal burn the ligands of Ru, Rh or Ir, and none confirms the model's growth from a chloride, or of a silicide or an aluminide. The model also missed our pass mark on published processes for Co, Cu, Ni, Pt, W and four nitrides, with no silicide or aluminide among them. They were listed beforehand, but the model was then changed after runs on closely related cycles, and a few weren't calculated. In rev-vdW-DF2 it grew the metal in 13 of 15 that did (7 if every adsorbate crowds every other, and 4 in RPBE), though two of those were only a Cu precursor's own decomposition. The count stayed at 13 until more of nitrogen's steps were added, which made it 14, but that came after these results had been seen, so the gain is no test. It grew the metal in just 2 of 12 more that had been set aside as poorer tests. It grew a conducting nitride in 2 of 10 that did, and only from 450 °C. Of 28 that gave an oxide, another nitride or nothing, it wrongly grew the conductor in 11 (4 with that crowding), and nothing in 14. With O₂ or O₃ as the only co-reactant, all 12 processes of Co, Cu, Ni and W really gave oxides, but it gave the metal in 7. It was off by a mean 122 K (23% of the absolute temperature; +89 K with its sign) in 11 lowest reported temperatures of growth, most of all on the nitrides, against 79 K for guessing their median. In 11 temperatures of decomposition, many only bounds and none on Cu or Ni, it was off by 264 K (51%; +264 K), or 135 K (26%; +84 K) with graphite, against 66 K. Those figures count as 650 °C the 2 that didn't grow below that, and the 7 that didn't decompose (1 with graphite)."], "members": [{"member": "NiAl(110)", "rev-vdW-DF2": 0.0, "r²SCAN+rVV10": 0.0, "optB88-vdW": 0.0, "RPBE": 0.0}, {"member": "Ni₂Al₃(10-11)", "note": "Near or below the simulated amounts of C*, DFT's layers rebuild the face or react, so their saturation is unsure, and a real face may go on reacting.", "rev-vdW-DF2": 0.0, "r²SCAN+rVV10": 0.0, "optB88-vdW": 0.0, "RPBE": 0.0}], "agreement": {"margin": 25.0, "all methods but RPBE": {"on_each_member's_sign": {"agree": 0, "disagree": 0, "too_close_to_tell": 2}, "on_each_pair's_order": {"agree": 0, "disagree": 0, "too_close_to_tell": 1}}, "all methods": {"on_each_member's_sign": {"agree": 0, "disagree": 0, "too_close_to_tell": 2}, "on_each_pair's_order": {"agree": 0, "disagree": 0, "too_close_to_tell": 1}}, "r²SCAN+rVV10 against rev-vdW-DF2": {"on_each_member's_sign": {"agree": 0, "disagree": 0, "too_close_to_tell": 2}, "on_each_pair's_order": {"agree": 0, "disagree": 0, "too_close_to_tell": 1}, "mean_difference": 0.0, "mean_absolute_difference_as_percent_of_the_mean_size": null, "mean_absolute_difference_in_changes_between_members_as_percent_of_their_mean_size": null}, "optB88-vdW against rev-vdW-DF2": {"on_each_member's_sign": {"agree": 0, "disagree": 0, "too_close_to_tell": 2}, "on_each_pair's_order": {"agree": 0, "disagree": 0, "too_close_to_tell": 1}, "mean_difference": 0.0, "mean_absolute_difference_as_percent_of_the_mean_size": null, "mean_absolute_difference_in_changes_between_members_as_percent_of_their_mean_size": null}, "RPBE against rev-vdW-DF2": {"on_each_member's_sign": {"agree": 0, "disagree": 0, "too_close_to_tell": 2}, "on_each_pair's_order": {"agree": 0, "disagree": 0, "too_close_to_tell": 1}, "mean_difference": 0.0, "mean_absolute_difference_as_percent_of_the_mean_size": null, "mean_absolute_difference_in_changes_between_members_as_percent_of_their_mean_size": null}}}]}